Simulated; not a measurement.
{"property": "segregation of a dopant, solute or vacancy to a planar fault", "host": "C", "host_structure": "diamond-cubic", "fault": "intrinsic stacking fault on (1 1 1)", "guest": "In on a site of C, at a charge of −1", "series": ["Guests on sites of C at the intrinsic stacking fault on (1 1 1) in diamond-cubic C"], "definition": "A segregation energy is that of the cell with the guest at a site, less that with it at the reference, 10.6 Å from the fault's middle. A negative one means that the fault binds the guest. The cell has a uniform background of opposite charge, and no free carriers. The record is for this charge alone, which needn't be the stable one.", "method": "r²SCAN in VASP 6.6.1, with plane waves and PAW, in a fixed periodic cell of 264 sites, in which the faults lie 23 Å apart and the guest 8.7 Å from its images. The learned potential PET-MAD, which knows no charge, relaxed 24 starts, with the guest or its neighbours pushed off each site. r²SCAN relaxed every atom, from each ideal site, shaken and without symmetry. It took the PAW files C and In_d, and our own optimiser moved the atoms. Any Bader charges are critic2's, on VASP's grid, and any moments are within the PAW spheres. The plane waves had a cutoff of 500 eV, with Gaussian smearing of 0.01 eV, and energies are taken to zero width. The k-mesh was 3×3×1, shifted off Γ. Each final structure was run with and without spin, unless it had closed shells and a gap of over 0.4 eV, and the lower state kept. HSE06 and PBEsol repeated the main sites as single points on r²SCAN's structures, at 500 and 500 eV. The structures were scaled by 0.998 for PBEsol, which brings the pure host to that functional's own volume. HSE06 began from r²SCAN's spin, at the one k-point (¼, ¼, ¼) and with a coarser grid for the orbitals, and its energies add r²SCAN's change from those to its own mesh and grid. There is no spin–orbit coupling, and no vibration or temperature. Neighbours are listed out to 1.88 Å, or to 1.22 times the nearest one's distance if that is more. The clean fault's and the perfect crystal's values are from smaller cells, with their own meshes and cutoffs. VASP's warning BRMIX is harmless where it comes from starting a charged cell with neutral atoms' densities.", "known_errors": "No segregation energy has been checked against a measurement. Wider or longer cells moved ten guests' energies by 0.003 eV (3%) on average, and at most by 0.019. A search with about three times the starts, and harder shakes, changed one of 32 cases drawn at random by over 0.01 eV: an interstitial H, by 0.08. None of those guests had a lone pair. Any checks and tests that are quoted were made in another program, our DFT code, on like cells. On 33 cases in semiconductors, the two programs' segregation energies differed on average by 0.005 eV (2%) in r²SCAN and 0.004 (2%) in HSE06, and at most by 0.04 of 1.5 eV.", "segregation_energy_on_the_site_nearest_the_fault's_middle_eV": {"r2SCAN": -1.021, "HSE06": -0.974, "PBEsol": -0.955}, "agreement": "The methods agree on the sign. They span 0.066, or 7% of their mean size.", "sites": [{"height_ang": -0.26, "segregation_energy_eV": {"r2SCAN": -1.021, "HSE06": -0.974, "PBEsol": -0.955}, "r2SCAN": {"without_the_guest": {"stacking": "hexagonal", "neighbours_ang": "3 C at 1.545, 1 C at 1.564"}, "neighbours_ang": "1 C at 1.899, 3 C at 1.914", "move_off_the_site_ang": 0.02, "bader_charge_e": 1.3, "gap_on_a_mesh_that_misses_the_band_edges_eV": 2.78}}, {"height_ang": -1.82, "segregation_energy_eV": {"r2SCAN": -0.355, "HSE06": -0.34, "PBEsol": -0.343}, "r2SCAN": {"without_the_guest": {"stacking": "hexagonal", "neighbours_ang": "3 C at 1.543, 1 C at 1.564"}, "neighbours_ang": "1 C at 1.889, 3 C at 1.895", "move_off_the_site_ang": 0.01, "bader_charge_e": 1.2, "gap_on_a_mesh_that_misses_the_band_edges_eV": 2.76}}, {"height_ang": -2.34, "segregation_energy_eV": {"r2SCAN": -0.513}, "r2SCAN": {"without_the_guest": {"stacking": "cubic", "neighbours_ang": "4 C at 1.542"}, "neighbours_ang": "1 C at 1.898, 3 C at 1.911", "move_off_the_site_ang": 0.0, "bader_charge_e": 1.3, "gap_on_a_mesh_that_misses_the_band_edges_eV": 2.8}}, {"height_ang": -3.88, "segregation_energy_eV": {"r2SCAN": 0.175}, "r2SCAN": {"without_the_guest": {"stacking": "cubic", "neighbours_ang": "4 C at 1.541"}, "neighbours_ang": "4 C at 1.891", "move_off_the_site_ang": 0.01, "bader_charge_e": 1.2, "gap_on_a_mesh_that_misses_the_band_edges_eV": 2.79}}, {"height_ang": -10.05, "segregation_energy_eV": {"r2SCAN": 0.0}, "r2SCAN": {"without_the_guest": {"stacking": "cubic", "neighbours_ang": "4 C at 1.542"}, "neighbours_ang": "4 C at 1.896", "move_off_the_site_ang": 0.01, "bader_charge_e": 1.3, "gap_on_a_mesh_that_misses_the_band_edges_eV": 2.94}}, {"height_ang": 10.57, "role": "the reference", "stands_at_eV": 0.0, "r2SCAN": {"without_the_guest": {"stacking": "cubic", "neighbours_ang": "4 C at 1.542"}, "neighbours_ang": "4 C at 1.895", "move_off_the_site_ang": 0.01, "bader_charge_e": 1.3, "gap_on_a_mesh_that_misses_the_band_edges_eV": 2.94}}], "clean_fault_r2SCAN": {"energy_mJ_per_m2": 287, "expansion_along_the_normal_ang": 0.058, "volume_for_each_site_ang3": 5.66}, "perfect_crystal_r2SCAN": {"space_group": "Fd-3m (227)", "unstrained_cell_to_which_the_indices_refer": {"a_ang": 3.561, "b_ang": 3.561, "c_ang": 3.561, "alpha": 90.0, "beta": 90.0, "gamma": 90.0}, "bulk_modulus_at_fixed_shape_and_sites_GPa": 452, "unstrained_gap_on_its_own_denser_mesh_eV": 4.36}, "structures_r2SCAN": {"about": "The atoms are those nearest the guest, in Å from it, with z along the fault's normal.", "cell_ang": [[7.554, -4.361, 0.0], [0.0, 8.722, 0.0], [0.0, 0.0, 22.672]], "at_a_height_of_-0.26_ang": ["In 0.000 0.000 0.000", "C 0.000 0.000 -1.899", "C 1.548 0.893 0.685", "C 0.000 -1.787 0.685", "C -1.548 0.894 0.685", "C 1.322 2.224 0.052", "C 2.587 0.033 0.052", "C -1.265 -2.256 0.052", "C 1.265 -2.256 0.051", "C -2.587 0.033 0.052", "C -1.321 2.224 0.051", "C -1.275 0.737 -2.147", "C 1.276 0.736 -2.147", "C 0.000 -1.473 -2.147", "C 0.000 -1.520 2.161", "C -1.316 0.761 2.161", "C 1.317 0.760 2.161", "C 0.000 0.000 2.645"], "at_the_reference": ["In 0.000 0.000 0.000", "C 1.541 0.889 -0.653", "C 0.000 -1.779 -0.653", "C -1.541 0.889 -0.653", "C 0.000 0.000 1.896", "C 1.319 2.224 -0.036", "C 2.586 0.029 -0.036", "C -1.267 -2.254 -0.036", "C 1.267 -2.254 -0.036", "C -2.586 0.029 -0.036", "C -1.318 2.224 -0.036", "C -1.274 -0.736 2.134", "C 1.274 -0.736 2.134", "C 0.000 1.470 2.134", "C 1.318 0.760 -2.122", "C 0.000 -1.521 -2.122", "C -1.317 0.760 -2.123"]}, "run_times": ["r²SCAN relaxation of the perfect crystal, in VASP (2 atoms): 87 s on 16 vCPUs (AMD EPYC).", "r²SCAN relaxation of a fault, with single points of it and of the perfect crystal, in VASP (22 atoms): 213 s on 32 vCPUs (AMD EPYC).", "a search of a guest's sites and forms on the learned potential PET-MAD (264 atoms): 591 s on 16 vCPUs (AMD EPYC).", "r²SCAN runs of the wide cell without a guest, in VASP, 2 runs (264 atoms): 939 to 15,160 s each on 32 vCPUs (AMD EPYC).", "r²SCAN relaxation and single point of a guest at one site, in VASP, 6 runs (264 atoms): 8,255 to 15,093 s each on 32 vCPUs (AMD EPYC, Intel Xeon).", "HSE06 single points on r²SCAN's structures, in VASP, 3 runs (264 atoms): 1,947 to 2,335 s each on 32 vCPUs (AMD EPYC, Intel Xeon).", "PBEsol search for the perfect crystal's volume, in VASP (2 atoms): 15 s on 16 vCPUs (AMD EPYC).", "PBEsol single points on r²SCAN's structures, in VASP, 3 runs (264 atoms): 517 to 795 s each on 32 vCPUs (AMD EPYC)."]}